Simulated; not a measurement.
{"property": "structure and energy of a dislocation's core", "host": "GaN", "host_structure": "wurtzite", "dislocation": "threading edge (a-type) dislocation", "burgers_vector": "1/3⟨11-20⟩, 3.18 Å long", "line": "[0001]", "glide_plane": "{1-100}", "form": "8 ring (rings as seen along the line)", "series": "The threading edge (a-type) dislocation by host and by form, and the dislocations of GaN.", "cell": "A periodic cell of 340 atoms, 5.2 Å long along the line, has two straight dislocations of opposite sign. Each lies 18 Å from the nearest other, and the cell was strained to cancel its mean stress, except along the line.", "method": "Plane-wave PAW DFT, at 0 K, with no vibrations or spin–orbit coupling. Every run has a cutoff of 330 eV (the middle of its fade, and below the program's default for many elements) and Gaussian smearing of 0.01 eV. r²SCAN relaxed the structures, at its own lattice. The values in HSE06 and a dielectric-dependent r²SCAN hybrid (18.4% exact exchange, which is 1/ε∞ in r²SCAN) are single points on those. Each supercell's energy follows the DFT code's search for lower electronic states, magnetic ones included. Forces are under 0.005 eV/Å on a 1×1×2 k-mesh that is shifted by a quarter step. The final energies and bands are on Γ-centred meshes, of 1×1×8 in r²SCAN, and 1×1×4 in HSE06 and the dielectric-dependent r²SCAN hybrid.", "search": "Classical potentials, fitted to other crystals of this sort or to this one, relaxed 2296 starts from elasticity, some after heating. DFT relaxed 4 of their low or well-known forms. The learned potential PET-MAD then relaxed 320 random leaps from the lowest, and DFT relaxed 2 of its other forms. Only neutral, stoichiometric cells of this period were tried.", "definition": "Energies are for each Å of one dislocation, as the mean of the two. The excess is over the same atoms in the perfect crystal, and depends on this cell. The core's energy is that less the array's anisotropic elastic energy, such that a lone dipole of width d along x has 2 E_core + 2 K ln(d/b). So it depends on the choice of b as the core's radius. The excess volume is the cell's over the crystal's for the same atoms, at the crystal's length along the line. Forms are compared by the core's energy, with r²SCAN's elastic energies in every method.", "known_errors": "This kind of calculation missed its check against measurements. Only 4 of 11 HSE06 level depths were within a factor of 1.5 (median error 61%), and those of partials in CdTe, ZnSe and GaN, which charge each other in these cells, were 680–850% too deep. r²SCAN matched 9 of 11 imaged forms, no better than guessing, missing AlN's edge and GaN's mixed core. Two spacings in CdTe were 1% and 11% too wide. Energies and bond lengths are unchecked. For the lowest forms of 12 partials and Lomer dislocations, a cell with 1.8 times the atoms changed the core's energy by 0.005 eV/Å (2%) on average, and the array's HSE06 gap by 0.05 eV (5%). Split and metallic cores can change several times as much. In 19 random cases, twice as many leaps from another seed found a lower form twice, by up to 0.015 eV/Å (4%), and once missed the first search's, by 0.07 eV/Å (12%). In 58 tests of r²SCAN, PBEsol and RPBE on small cells, these settings gave forces within 0.5% of those at 600 eV with the default cores.", "excess_energy_eV_per_ang": {"r²SCAN": 2.413, "HSE06": 2.457, "dielectric-dependent r²SCAN hybrid": 2.537}, "agreement": "They span 0.124 eV/Å, or 5% of their mean size.", "in_r²SCAN": {"core_energy_eV_per_ang": 1.067, "elastic_energy_eV_per_ang": 1.346, "prefactor_K_eV_per_ang": 0.793, "excess_volume_ang3_per_ang": 1.6, "crystal": {"lattice_ang": {"a": 3.184, "c": 5.184}, "stiffness_GPa": {"C11": 364, "C12": 133, "C13": 95, "C33": 401, "C44": 98}}}, "forms": {"energy_over_r²SCAN's_lowest_form_eV_per_ang": {"5/7 ring (rings as seen along the line)": {"r²SCAN": 0.0, "HSE06": 0.0, "dielectric-dependent r²SCAN hybrid": 0.0}, "first core: another bonding, which relaxed from the start 'open 10 ring'; second core: 5/7 ring (rings as seen along the line)": {"r²SCAN": 0.039, "HSE06": 0.048, "dielectric-dependent r²SCAN hybrid": 0.048}, "8 ring (rings as seen along the line)": {"r²SCAN": 0.115, "HSE06": 0.137, "dielectric-dependent r²SCAN hybrid": 0.128}}, "agreement": "No method puts another form more than 0.005 eV/Å below r²SCAN's lowest.", "starts_that_gave_no_form_of_their_own": {"4 ring": "It became like the form: 8 ring (rings as seen along the line)."}}, "Kohn_Sham_levels": {"about": "In eV above the perfect crystal's valence edge, as the potential at the atoms farthest from the cores places it, and at the mesh's k-points. They include the shifts from the array's strain. Where has_gap is false, bands overlap or are partly filled. bands has up to four filled and four empty ones that reach into the gap (in a magnetic cell each is one spin's), each as its lowest and highest level, its filling, and at its end nearest mid-gap its shares within 2.3 bonds of each core (where an even spread gives 0.08).", "r²SCAN": {"crystal's_gap": 2.37, "highest_filled_level": 0.5, "lowest_empty_level": 2.03, "has_gap": true}, "HSE06": {"crystal's_gap": 3.21, "highest_filled_level": 0.47, "lowest_empty_level": 2.84, "has_gap": true, "bands": [[-0.17, 0.07, 1.0, 0.17, 0.17], [-0.17, 0.16, 1.0, 0.12, 0.12], [-0.02, 0.42, 1.0, 0.32, 0.33], [-0.02, 0.47, 1.0, 0.29, 0.28], [2.84, 3.93, 0.0, 0.16, 0.16]]}, "dielectric-dependent r²SCAN hybrid": {"crystal's_gap": 3.7, "highest_filled_level": 0.48, "lowest_empty_level": 3.32, "has_gap": true}}, "structure_in_r²SCAN": {"about": "z is along the line, and y normal to {1-100}. The atoms nearest to a core are given as element, x, y and z in Å from its middle, and Löwdin charge in e (less the cell's mean). Atoms count as bonded within 1.2 times the crystal's bond, and like ones that share no unlike neighbour within 1.22 times their covalent radii's sum and 1.4 bonds (1.5 if both lack a neighbour).", "cell_ang": [[27.11, 0.0, 0.0], [1.67, 27.64, 0.0], [0.0, 0.0, 5.18]], "one of the two cores": {"period_ang": 5.18, "in_5.18_ang_of_line": {"rings_of_3_4_5_or_7_atoms": {}, "atoms_without_their_four_usual_neighbours": {"Ga bonded to 3 N": 1, "N bonded to 3 Ga": 1}}, "shortest_and_longest_bonds_ang": {"Ga–N": [1.82, 2.22]}, "least_and_greatest_bond_angle_deg": [90, 129], "least_and_greatest_Voronoi_volume_percent_over_the_crystal's": [-8.3, 15.6], "atoms": ["N -0.07 -0.41 1.92 -0.86", "Ga -0.08 -0.71 0.12 0.84", "Ga 1.37 -1.39 2.57 0.83", "N 1.40 -1.45 4.48 -0.85", "Ga -1.53 -1.37 2.57 0.83", "N -1.56 -1.43 4.48 -0.85", "Ga 1.83 1.57 2.58 0.85", "N -0.11 2.42 2.00 -0.78", "N 1.83 1.60 4.56 -0.80", "Ga -0.11 2.44 0.04 0.79", "Ga -2.02 1.60 2.58 0.85", "N -2.03 1.63 4.57 -0.80", "Ga 2.62 -0.16 5.18 0.83", "N 2.66 -0.14 1.93 -0.84", "Ga -2.79 -0.14 0.00 0.83", "N -2.82 -0.11 1.93 -0.84", "N 1.41 -3.19 1.91 -0.85", "Ga 1.42 -3.24 5.18 0.84", "N -1.57 -3.18 1.91 -0.85", "Ga -1.58 -3.22 5.18 0.84"]}}, "run_times": ["r²SCAN relaxations of a clean dipole's atoms and cell, in the DFT code, 4 runs (340 atoms): 602 to 619 s each on 16 vCPUs (AMD EPYC).", "r²SCAN single point of a clean dipole, with a search for lower electronic states, in the DFT code (340 atoms): 22 s on one H200.", "HSE06 single point of a clean dipole, with a search for lower electronic states, in the DFT code (340 atoms): 47 s on one H200.", "dielectric-dependent r²SCAN hybrid single point of a clean dipole, with a search for lower electronic states, in the DFT code (340 atoms): 60 s on one H200.", "a search for other forms of the cores, with the learned potential PET-MAD, 2 runs (340 atoms): 275 to 479 s each on 16 vCPUs (AMD EPYC, Intel Xeon).", "r²SCAN single point of the perfect supercell, with a search for lower electronic states, in the DFT code (360 atoms): 24 s on one H100.", "HSE06 single point of the perfect supercell, with a search for lower electronic states, in the DFT code (360 atoms): 38 s on one H100.", "dielectric-dependent r²SCAN hybrid single point of the perfect supercell, with a search for lower electronic states, in the DFT code (360 atoms): 66 s on one H100."]}